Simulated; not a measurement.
{"material": "amorphous Si₈₁Ta₁₄Y₅ oxide", "family": "silicate, aluminate and oxynitride glasses", "design": {"Al": 0, "Mg": 0, "Sr": 0, "La": 0, "Y": 5, "Sc": 0, "Ta": 14, "Ti": 0, "nitrogen": 0}, "nominal_atomic_percent": {"Si": 26.6, "Ta": 4.6, "Y": 1.64, "O": 67.16}, "method": "One small cell of this glass, which a learned potential quenched from the melt. r²SCAN in the DFT code relaxed the atoms without spin, in a cell whose volume the potential had set, and HSE06 was run on the result. A gap lies between a cell's highest filled and lowest empty levels at Γ, so tail and defect states count. The formation energy is from the elements' crystals and O₂ and N₂ molecules, with no correction. The quench is many orders of magnitude faster than any real melt's, and the glass has no hydrogen or pores, so a deposited film may be denser or lighter. This composition may crystallise or unmix when it is really melted.", "check_against_measurements": "None of these values has been checked against measurements.", "atoms_in_the_cell": {"O": 55, "Si": 21, "Ta": 4, "Y": 2}, "shows_crystalline_order": false, "formation_energy_ev_per_atom": -2.97, "r2scan_gap_ev": 3.6, "hse06_gap_ev": 4.785, "relaxation": {"converged": true, "steps": 14, "energy_change_ev": -0.294, "largest_force_left_ev_per_angstrom": 0.06}, "structure_from_the_learned_potential": {"cubic_cell_side_angstrom": 10.846, "positions_angstrom": {"O": [[6.949, 9.791, 2.895], [6.26, 1.334, 4.019], [4.703, 6.41, 1.719], [3.983, 9.596, 1.004], [10.223, 3.101, 9.689], [7.09, 6.98, 0.902], [5.376, 1.786, 6.437], [8.452, 6.273, 9.165], [3.018, 8.411, 3.325], [1.766, 5.309, 2.157], [3.573, 0.395, 7.689], [7.597, 2.95, 5.478], [3.608, 5.852, 4.054], [6.598, 4.525, 9.868], [3.13, 4.333, 6.114], [6.365, 4.445, 1.629], [2.36, 10.002, 9.856], [4.075, 7.978, 6.975], [8.524, 9.83, 5.292], [7.204, 7.601, 5.727], [1.642, 9.594, 7.387], [1.916, 10.786, 4.977], [3.533, 5.719, 8.36], [6.628, 10.456, 0.062], [10.669, 8.394, 5.913], [8.63, 8.911, 9.693], [1.509, 4.073, 8.112], [5.872, 9.882, 5.322], [0.069, 4.37, 4.277], [5.231, 3.743, 4.655], [10.725, 5.545, 10.487], [4.082, 8.012, 9.602], [0.129, 7.79, 8.56], [0.283, 3.376, 1.257], [1.141, 1.18, 8.363], [9.74, 3.437, 6.86], [5.621, 1.288, 9.064], [8.572, 5.411, 5.269], [5.951, 6.634, 8.376], [7.264, 9.594, 7.556], [4.367, 10.526, 3.461], [7.422, 4.612, 7.444], [9.836, 7.956, 0.831], [3.875, 3.026, 8.252], [0.53, 1.68, 3.425], [8.176, 0.688, 9.127], [1.93, 10.622, 2.343], [8.709, 4.188, 0.66], [6.83, 6.325, 3.442], [7.019, 2.234, 0.211], [2.369, 7.694, 0.736], [2.838, 3.319, 3.698], [10.6, 9.956, 3.701], [9.922, 10.101, 7.795], [9.11, 7.675, 3.924]], "Si": [[8.365, 4.136, 6.228], [7.076, 5.551, 8.71], [10.223, 4.097, 0.165], [3.084, 4.338, 7.704], [3.303, 9.803, 2.456], [4.658, 1.662, 7.863], [7.209, 9.194, 6.001], [1.023, 0.175, 3.675], [3.717, 4.34, 4.607], [6.293, 6.056, 1.92], [3.173, 8.79, 10.663], [4.403, 7.114, 8.272], [6.835, 0.942, 10.086], [6.102, 2.479, 5.145], [2.181, 10.744, 8.429], [9.772, 8.979, 4.663], [7.933, 6.704, 4.554], [7.166, 3.823, 0.37], [8.476, 10.036, 8.566], [0.139, 8.929, 7.407], [5.975, 10.623, 3.799]], "Ta": [[2.978, 6.662, 2.353], [1.009, 3.548, 3.066], [9.858, 7.207, 10.019], [0.182, 2.815, 8.086]], "Y": [[7.764, 8.968, 1.063], [3.492, 9.514, 5.664]]}}, "structure_relaxed_by_dft": {"cubic_cell_side_angstrom": 10.846, "positions_angstrom": {"O": [[6.919, 9.81, 2.878], [6.208, 1.338, 4.037], [4.695, 6.257, 1.686], [3.999, 9.585, 1.01], [10.245, 3.129, 9.642], [7.036, 7.027, 0.972], [5.303, 1.87, 6.449], [8.411, 6.325, 9.193], [3.024, 8.392, 3.32], [1.835, 5.235, 2.194], [3.599, 0.423, 7.785], [7.549, 2.945, 5.494], [3.611, 5.912, 4.061], [6.57, 4.558, 9.926], [3.33, 4.552, 6.237], [6.485, 4.42, 1.683], [2.348, 9.985, 9.866], [3.992, 7.863, 6.985], [8.519, 9.81, 5.275], [7.184, 7.601, 5.744], [1.666, 9.63, 7.376], [1.889, 10.63, 4.924], [3.442, 5.727, 8.573], [6.67, 10.505, 0.026], [10.717, 8.44, 5.874], [8.702, 8.956, 9.681], [1.477, 4.029, 7.971], [5.849, 9.867, 5.327], [10.718, 4.319, 4.056], [5.208, 3.776, 4.608], [10.807, 5.569, 10.399], [4.137, 8.058, 9.612], [0.144, 7.867, 8.537], [0.324, 3.37, 1.187], [1.149, 1.164, 8.387], [9.735, 3.37, 6.813], [5.684, 1.385, 9.061], [8.548, 5.404, 5.323], [5.902, 6.567, 8.337], [7.28, 9.607, 7.549], [4.34, 10.511, 3.466], [7.468, 4.565, 7.526], [9.817, 7.902, 0.804], [3.832, 3.045, 8.333], [0.54, 1.627, 3.463], [8.218, 0.726, 9.076], [1.915, 10.587, 2.299], [8.769, 4.301, 0.573], [6.791, 6.292, 3.493], [7.166, 2.257, 0.192], [2.38, 7.679, 0.713], [2.694, 3.402, 3.958], [10.557, 9.898, 3.613], [9.919, 10.144, 7.718], [9.093, 7.631, 3.95]], "Si": [[8.347, 4.108, 6.256], [7.067, 5.546, 8.754], [10.294, 4.152, 0.128], [3.095, 4.379, 7.789], [3.295, 9.785, 2.447], [4.647, 1.707, 7.909], [7.204, 9.195, 6.0], [1.001, 0.099, 3.632], [3.71, 4.422, 4.672], [6.304, 6.023, 1.951], [3.183, 8.788, 10.675], [4.361, 7.081, 8.327], [6.9, 0.985, 10.063], [6.043, 2.504, 5.138], [2.204, 10.743, 8.446], [9.755, 8.957, 4.638], [7.904, 6.687, 4.586], [7.232, 3.849, 0.376], [8.502, 10.062, 8.54], [0.154, 8.983, 7.37], [5.948, 10.615, 3.798]], "Ta": [[2.994, 6.612, 2.323], [0.981, 3.486, 3.034], [9.876, 7.225, 9.989], [0.165, 2.767, 8.056]], "Y": [[7.798, 8.996, 1.054], [3.454, 9.328, 5.551]]}}, "run_times": ["a learned potential's quench at 7 K/ps in LAMMPS, 4 melts to a run, 4 runs (399 to 402 atoms): 3,574 to 4,362 s each on 4 vCPUs (AMD EPYC).", "a learned potential's quench of 6 small cells in LAMMPS (82 atoms): 212 s on 4 vCPUs (AMD EPYC).", "r²SCAN relaxation, 6 runs (79 to 82 atoms): 26 to 124 s each on 16 vCPUs (AMD EPYC).", "r²SCAN single point, 6 runs (79 to 82 atoms): 6 to 8 s each on 16 vCPUs (AMD EPYC).", "HSE06 single point, 6 runs (79 to 82 atoms): 12 to 34 s each on 16 vCPUs (AMD EPYC, Intel Xeon)."]}